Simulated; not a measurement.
{"property": "nucleation of a metal on a surface: a small cluster, flat against heaped", "metal": "Ru", "atoms": 6, "substrate": "bare RuAl(110)", "series": ["Ru clusters on bare RuAl(110), by the number of atoms", "Clusters of 6 atoms on bare RuAl(110), by the metal", "Clusters of 6 Ru atoms, by the substrate"], "slab": "The slab was cut from the bulk crystal, with 4 atomic layers. The lowest 2 are held at the bulk's places. Its cell has 64 atoms. In r²SCAN+rVV10 this slab is slightly lower with weak magnetic moments, which may be an artefact of the functional.", "method": "Plane-wave PAW DFT, with a dipole correction, a 3×3 k-mesh and 0.15 eV of Gaussian smearing, from which the energies are extrapolated to none. PBEsol (cutoff 420 eV) chose the structures. r²SCAN+rVV10 (450 eV) and RPBE (420 eV) relaxed those again wherever they give a value, with no wider search. All are on r²SCAN+rVV10's lattice. In the DFT code each final energy had a search for lower electronic states with collinear spins, which doesn't try every magnetic order. There is no spin–orbit, zero-point or thermal term, and no vibrations were calculated. The free atom is in each method's lowest state, which needn't be the real atom's.", "search": "The learned potentials PET-MAD-S v1.6.0 and PET-OMat-S v1.0.0 (with D3) and a third one relaxed 490 random, grown and altered starts, and any that split or came within 4.3 Å of its periodic image was dropped. PBEsol at 420 eV on a 2×2 k-mesh shifted off Γ began to relax 22 of their low structures, and went on with 4, of which 3 had the full settings. A potential also chose some of the relaxations' steps, but every structure here ends on DFT's own forces (at most 0.06 eV/Å, or 0.08 in the other relaxed methods).", "definitions": "A cluster is heaped if an atom sits on top of others, or stands over 1.2 Å above one and clearly further from the slab, so an upright one counts. Any other is called flat, and can be tilted, puckered or even three-dimensional. Either may be a saddle. One under which a bond of the slab has parted counts apart, as reacted. Reactions, alloying and defects weren't searched for. But for their difference, the energies are of the lower of flat and heaped, and a positive binding is a gain.", "known_errors": "This method missed our own marks against measurements. In r²SCAN+rVV10, dimers' binding on metals had a median error of 47% (0.09 eV; always guessing the measured median gives 34%), too strong in 6 of 14, with the right sign in 10 of 11 changes over 0.1 eV. Lone atoms' binding, nearly all on metals, had a median error of 26% (0.53 eV; always guessing the measured median gives 15%), too strong in 21 of 26, with the right sign in 48 of 62 changes over 0.1 eV. Whether the flat cluster of six is the lower gave the observed wetting in 50 of 59 pairs, and wrongly said 'wets' in 9 and 'does not wet' in 0, while guessing that metals alone are wetted gets 50. No nitride, silica or passivated face was among these. A search of twice the effort from another seed, on 25 random pairs of this sort, ended over 0.1 eV lower for 8 of 129 structures and as much higher for 1 (by at most 1.2 eV, or 11% of that one's binding against free atoms). It found 6 forms that the first hadn't, and missed 3. With a denser mesh (and a metal one layer thicker) or a wider sheet, the binding per atom of 12 clusters of four against free atoms moved by at most 0.09 eV (2%). Heaped less flat moved by at most 0.11 eV (10% of its mean size), but for one case whose new search missed the lowest heap, by 2.0 eV.", "doubts": ["Some of these results are doubtful; see the notes after them."], "energies_eV": {"heaped less flat, for the whole cluster (positive if flat is lower)": {"PBEsol": 0.87, "r²SCAN+rVV10": 0.68, "RPBE": 0.7}, "binding per atom, against lone adatoms": {"PBEsol": 0.52, "r²SCAN+rVV10": 0.48, "RPBE": 0.49}, "binding of the last atom, against a lone adatom": {"PBEsol": 0.82, "r²SCAN+rVV10": 0.58, "RPBE": 0.64}, "energy per atom over the bulk metal": {"PBEsol": 1.13, "r²SCAN+rVV10": 1.1, "RPBE": 0.93}, "binding per atom, against free atoms": {"PBEsol": 6.64, "r²SCAN+rVV10": 5.57, "RPBE": 5.05}, "binding against two clusters, of 4 and 2 atoms": {"PBEsol": 1.03, "r²SCAN+rVV10": 0.67, "RPBE": 0.64}, "binding against two clusters, of 3 and 3 atoms": {"PBEsol": 1.58, "r²SCAN+rVV10": 1.57, "RPBE": 1.27}}, "agreement_on_the_sign": {"heaped less flat, for the whole cluster (positive if flat is lower)": "all 3 methods agree", "binding per atom, against lone adatoms": "all 3 methods agree"}, "structures_in_PBEsol": {"surface_cell_ang": [[11.91, 0.0], [-5.95, 8.42]], "flat": {"shape": "planar", "raised_atoms": 0, "distances_between_neighbours_ang": [2.35, 2.35, 2.39, 2.39, 2.45, 2.57, 2.58], "each_atom's_nearest_in_the_slab_ang": ["Al 2.49, Al 2.49, Ru 2.63, Ru 2.67", "Ru 2.44, Ru 2.59, Al 2.76", "Ru 2.58, Al 2.66, Al 2.66", "Ru 2.44, Ru 2.59, Al 2.76", "Ru 2.42, Al 2.48, Ru 2.49", "Ru 2.42, Al 2.49, Ru 2.49"], "heights_over_the_clean_slab's_highest_atom_but_H_ang": [1.82, 1.99, 2.12, 1.99, 1.85, 1.85], "largest_move_of_a_slab_atom_but_H_ang": 0.19, "bader_charge_e": -1.98, "atoms'_Hirshfeld_moments_muB": [0.0, 0.0, 0.0, 0.0, 0.0, 0.0], "moment_of_the_cell_muB": 0.0, "work_function_eV": 4.51, "binding_within_the_cluster_lifted_off_and_frozen_eV": 21.01, "binding_of_that_frozen_cluster_to_the_slab_eV": 18.85, "distance_to_its_periodic_image_ang": 5.5, "atoms_from_its_middle_ang": ["Ru 0.00 -3.01 -0.12", "Ru 1.65 -1.30 0.06", "Ru 0.00 0.37 0.18", "Ru -1.65 -1.29 0.05", "Ru 1.23 2.62 -0.09", "Ru -1.22 2.62 -0.09"], "nearest_slab_atoms_ang": ["Ru 0.00 3.29 -2.06", "Ru -3.08 -1.00 -1.90", "Ru 3.08 -1.00 -1.89", "Al 1.51 0.98 -1.93", "Al -1.51 0.98 -1.93", "Ru 2.88 3.18 -1.86", "Ru -2.88 3.18 -1.86", "Al -1.64 -3.15 -1.99", "Al 1.64 -3.15 -1.99", "Ru 0.00 -1.12 -1.94", "Ru 0.00 -5.08 -1.82", "Al 1.45 5.34 -1.90", "Al -1.45 5.35 -1.90"]}, "heaped": {"shape": "three-dimensional", "raised_atoms": 1, "distances_between_neighbours_ang": [2.37, 2.38, 2.41, 2.45, 2.48, 2.53, 2.54, 2.64, 2.66], "each_atom's_nearest_in_the_slab_ang": ["Al 2.44, Al 2.46, Ru 2.61, Ru 2.66", "Ru 2.38, Ru 2.48", "Al 2.46, Al 2.59, Ru 2.67", "Ru 2.39, Ru 2.51", "Ru 2.37, Ru 2.40, Al 2.63", "Ru 3.52"], "heights_over_the_clean_slab's_highest_atom_but_H_ang": [1.77, 1.86, 1.93, 1.85, 1.84, 3.54], "largest_move_of_a_slab_atom_but_H_ang": 0.25, "bader_charge_e": -1.87, "atoms'_Hirshfeld_moments_muB": [0.0, 0.0, 0.0, 0.0, 0.0, 0.0], "moment_of_the_cell_muB": 0.0, "work_function_eV": 4.22, "binding_within_the_cluster_lifted_off_and_frozen_eV": 21.47, "binding_of_that_frozen_cluster_to_the_slab_eV": 17.52, "distance_to_its_periodic_image_ang": 5.2, "atoms_from_its_middle_ang": ["Ru -0.29 -2.55 -0.36", "Ru 1.43 -0.77 -0.27", "Ru -0.08 1.26 -0.20", "Ru -1.95 -0.63 -0.28", "Ru 1.18 3.27 -0.29", "Ru -0.29 -0.58 1.41"], "nearest_slab_atoms_ang": ["Ru -0.34 3.56 -2.09", "Ru 2.91 -0.62 -2.14", "Ru -3.47 -0.55 -2.13", "Ru 2.74 3.61 -2.08", "Al -1.92 -2.64 -2.18", "Al 1.36 -2.74 -2.17", "Al 1.39 1.44 -2.17", "Ru -0.23 -0.61 -2.11", "Al -1.82 1.47 -2.11", "Ru -0.34 -4.65 -1.99", "Al 1.16 5.66 -2.04"]}}, "lone_adatom": {"binding_against_the_free_atom_eV": {"PBEsol": 6.12, "r²SCAN+rVV10": 5.09, "RPBE": 4.56}, "in_PBEsol": {"each_atom's_nearest_in_the_slab_ang": ["Ru 2.31, Ru 2.31, Al 2.59, Al 2.59"], "heights_over_the_clean_slab's_highest_atom_but_H_ang": [1.57], "largest_move_of_a_slab_atom_but_H_ang": 0.15, "bader_charge_e": -0.72, "atoms'_Hirshfeld_moments_muB": [0.0], "moment_of_the_cell_muB": 0.0, "work_function_eV": 4.51}}, "free_atom's_unpaired_electrons": {"PBEsol": 4.0, "r²SCAN+rVV10": 4.0, "RPBE": 4.0}, "bulk_metal_cohesive_energy_eV": {"PBEsol": 7.77, "r²SCAN+rVV10": 6.67, "RPBE": 5.98}, "clean_slab_in_PBEsol": {"work_function_eV": 4.78}, "other_runs": "Those of the lone adatom, the clean slab and the other references are in this pair's record of two atoms, and each smaller cluster's in its own.", "notes_on_the_results": {"doubts": ["With 6 Ru a learned potential gave a lower structure that came too near its periodic image, such as an endless chain, so a larger cell may hold a lower and longer shape.", "The program questioned the state or energy of the lone adatom in r²SCAN+rVV10 (unconfirmed_state) and the clean slab in r²SCAN+rVV10 (lower_energy_magnetic_state).", "The clean slab is magnetic in r²SCAN+rVV10, which may be an artefact, and the energies there include whatever of that magnetism the metal quenches."]}, "run_times": ["relaxations with a learned potential, and not DFT, 5 runs (70 atoms): 1 to 20 s each on one shared H100.", "search for a cluster's structures on the learned potential PET-MAD-S v1.6.0 (70 atoms): 399 s on 8 vCPUs (Intel Xeon).", "search for a cluster's structures on the learned potential PET-OMat-S v1.0.0 (70 atoms): 233 s on 8 vCPUs (Intel Xeon).", "PBEsol points of a first look at a cluster, in the DFT code, 6 runs (70 atoms): 113 to 202 s each on 8 vCPUs (AMD EPYC, Intel Xeon).", "PBEsol points of a first look at a cluster (first steps chosen on PET-OMat-S v1.0.0, corrected to them), in the DFT code, 8 runs (70 atoms): 107 to 320 s each on 8 vCPUs (AMD EPYC, Intel Xeon).", "PBEsol points of a first look at a cluster (first steps chosen on PET-MAD-S v1.6.0, corrected to them), in the DFT code, 8 runs (70 atoms): 118 to 313 s each on 8 vCPUs (AMD EPYC, Intel Xeon).", "PBEsol points that relax a cluster (first steps chosen on PET-OMat-S v1.0.0, corrected to them), in the DFT code (70 atoms): 74 s on 8 vCPUs (Intel Xeon).", "PBEsol points that relax a cluster (first steps chosen on PET-MAD-S v1.6.0, corrected to them), in the DFT code (70 atoms): 173 s on 8 vCPUs (AMD EPYC).", "PBEsol points that relax a cluster, with the search for lower states (first steps chosen on PET-OMat-S v1.0.0, corrected to them), in the DFT code, 2 runs (70 atoms): 157 to 339 s each on 16 vCPUs (AMD EPYC).", "PBEsol points that relax a cluster, with the search for lower states (first steps chosen on PET-MAD-S v1.6.0, corrected to them), in the DFT code (70 atoms): 425 s on 16 vCPUs (AMD EPYC).", "r²SCAN+rVV10 points that relax a cluster, with the search for lower states (first steps chosen on PET-OMat-S v1.0.0, corrected to them), in the DFT code, 2 runs (70 atoms): 558 to 1,580 s each on 16 vCPUs (AMD EPYC).", "RPBE points that relax a cluster, with the search for lower states (first steps chosen on PET-OMat-S v1.0.0, corrected to them), in the DFT code, 2 runs (70 atoms): 213 to 620 s each on 16 vCPUs (AMD EPYC).", "PBEsol single points of a cluster lifted off its slab, with the search for lower states, in the DFT code, 2 runs (6 atoms): 56 to 87 s each on 8 vCPUs (AMD EPYC)."]}